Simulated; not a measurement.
{"material": "Fd-3m CoCr₂O₄(111) on P6₃/mmc MoTe₂(0001)", "family": "junctions of semiconductors and insulators", "design": {"substrate": "MoTe2", "film": "CoCr2O4", "fit": 1}, "method": "One abrupt interface between two stoichiometric slabs in vacuum, at 0 K, with the film strained to the substrate. Indices are on the axes of each space group's standard setting. Each crystal was relaxed beforehand in r²SCAN+rVV10 in VASP. The learned potential PET-MAD ranked its faces and endings, and with D3 chose the arrangement, and but for magnetic metals and some other magnets set the film's thinning and inner displacements and each slab's far face, which DFT holds as they are. r²SCAN+rVV10 in our DFT code (PAW, 480 eV, dipole correction) relaxed up to 6 Å on each side of the interface, and the same atoms of each slab alone, for up to three pairs of endings. The values are those of the pair with the highest work of separation less the cost of its two cuts, which is the potential's less what the bare slabs gain in DFT. Band edges are those of the unstrained bulk crystals in HSE06, plus any spin–orbit shift from r²SCAN in VASP, lined up by the atoms' potentials in each slab's middle, and followed to the interface along any field there.", "check_against_measurements": {"summary": "The valence offsets were compared with published measurements on 103 pairs, whatever face was measured, and the conduction offsets on 40, many of them derived from measured gaps. They were 0.91 and 0.93 eV off (root mean square). Half of the valence offsets were within 0.38 eV, but 19 missed by over 1 eV, and the worst by 3.9 eV. Sorted afterwards, those with a face that is said to be made neutral by a partly filled plane, or with a warning of a field, did no better than predicting no change, and those with a gap of over 6 eV were about 1.2 eV off. The work and the dipole are unchecked. About a fifth of the library was added after this comparison: most of its magnets, ordered alloys and semimetals, every crystal of over 24 atoms, and those with Pr, Nd or a noble gas.", "properties": {"valence offset": {"bar": "missed, with a mean error in a change of 0.92 eV, against a bar of 0.35 and 1.76 for predicting no change", "least_change_taken_as_resolved": "0.95 eV"}, "conduction offset": {"bar": "missed, with a mean error in a change of 0.70 eV, against a bar of 0.35 and 1.42 for predicting no change", "least_change_taken_as_resolved": "0.95 eV"}}}, "known_limit": "Our DFT code often warns that a k-mesh, which is shifted off Γ, lacks the crystal's symmetry. For 107 bulk crystals with that warning, the HSE06 gaps were within 0.1 eV of VASP's. Its effect on the slabs is untested.", "warnings": ["HSE06 can miss a magnet's gap by over 1 eV. It makes those of iron(III)'s and chromium(III)'s oxides too wide, and those of manganese(II)'s compounds too narrow.", "Nothing tests how far the two crystals would react in time, or whether this interface could be grown. Other faces, endings or oxygen contents can give very different values."], "caution": "Some of these results are doubtful; see the notes after them.", "substrate": {"formula": "MoTe2", "space_group": "P6_3/mmc", "lattice_lengths_A": [3.546, 3.546, 14.239], "face": "(0001)", "cells_in_the_ending": 1, "outer_planes_before_relaxing": "Te, Mo at 1.8 Å", "on_the_relaxed_bare_face": "each element's outermost atom lies at a depth of 0.0 Å for Te and 1.8 Å for Mo", "hse06_gap_eV": 1.21, "r2scan_rvv10_gap_without_spin_orbit_coupling_eV": 0.9, "spin_orbit_coupling_included": true, "bare_ionisation_energy_eV": 5.14, "bare_electron_affinity_eV": 3.93}, "film": {"formula": "CoCr2O4", "space_group": "Fd-3m", "lattice_lengths_A": [8.302, 8.302, 8.302], "face": "(111)", "cells_in_the_ending": 2, "outer_planes_before_relaxing": "O, Co at 0.7 Å, Cr at 1.3 Å, Co at 1.8 Å", "on_the_relaxed_bare_face": "each element's outermost atom lies at a depth of 0.0 Å for O, 1.1 Å for Cr and 1.3 Å for Co", "note": "The lattice lengths are the unstrained crystal's, and the bare levels the strained film's.", "hse06_gap_eV": 3.85, "r2scan_rvv10_gap_without_spin_orbit_coupling_eV": 1.65, "spin_orbit_coupling_included": false, "bare_ionisation_energy_eV": 6.83, "bare_electron_affinity_eV": 2.97}, "fit": "2 cells of CoCr₂O₄(111) on 6 of MoTe₂(0001), with [10-1] along [1-100], in 65.3 Å² and 184 atoms; the film is strained by +4.6% and +4.6% in the plane and −2.9% along its normal", "values": {"valence_offset_eV": -1.16, "conduction_offset_eV": 1.48, "work_of_separation_J_per_m2": 0.37, "shortest_distance_across_A": 2.72, "interface_dipole_eV": 0.52, "alignment": "straddling (type I), with the lower conduction edge in MoTe₂ and the higher valence edge in MoTe₂"}, "standard_errors": {"shortest_distance_across_A": 0.01}, "definitions": {"valence_offset_eV": "The film's valence edge less the substrate's.", "conduction_offset_eV": "The film's conduction edge less the substrate's.", "work_of_separation_J_per_m2": "The energy to part the interface into two relaxed slabs, with the film still strained.", "shortest_distance_across_A": "The shortest distance between an atom of the substrate and one of the film.", "interface_dipole_eV": "How far joining raises the film's levels against the substrate's, from where a common vacuum level puts them.", "standard_errors": "Rough allowances for tied endings, a field in a slab, charge in r²SCAN's bands or a semimetal's gap on the k-mesh. They aren't statistical, and leave out the method's own error."}, "search": ["the learned potential PET-MAD, with D3's dispersion, relaxed 32 placings of 2 pairs of endings, and has a work of separation of 0.39 J/m² for this one", "MoTe₂ ends, before relaxing and in one cell of its face, in Te, Mo at 1.8 Å", "CoCr₂O₄(111) is made neutral by a partly filled outer plane, and ends, before relaxing and in 2 cells of its face, in O, Co at 0.7 Å, Cr at 1.3 Å, Co at 1.8 Å", "the potential has no spin, and was given Zn in place of Co and Ga in place of Cr"], "other_endings": ["in the same DFT with CoCr₂O₄ ending in O, Cr at 1.3 Å, Co₂ at 1.8 Å, O₇ at 2.5 Å, which ranks 0.00 J/m² behind: valence offset −1.16 eV, conduction offset +1.49 eV, dipole +0.53 eV and work of separation 0.37 J/m², with a bare ionisation energy of 6.83 eV for CoCr₂O₄ and O–Te nearest across (its joined cell's furthest atom, of Co, moved 1.32 Å; less sure, for states deep in a bare slab's gap, a rearranged joined cell and a rearranged bare slab)", "another pair of endings ties with the first, in this ranking or in the potential's alone, so its values could have come first"], "bonding": "shortest distance across 2.72 Å (O–Te, the film's atom first); contacts within 1.17 times their covalent radii and 0.7 Å of both atoms' shortest: Cr–Te 1.5 per nm² at 2.85 Å", "magnetism": ["bulk CoCr₂O₄ is ferrimagnetic, with 2.6 µB on Co (opposed) and 2.8 µB on Cr and 3.0 µB for each formula unit, which came lowest from 7 collinear starts in VASP's r²SCAN before it was relaxed, by 5 meV for each magnetic atom; longer and non-collinear orders weren't tried, and the real crystal's may differ", "in our DFT code's spheres, which differ from VASP's, its magnetic atoms nearest the interface have 2.2 µB on Cr and 2.3 µB on Co, against 2.2 µB on Cr and 2.4 µB on Co at the bare face; inside the slab they have 2.4 to 2.5 µB on Cr and 2.4 µB on Co", "with spins started as in the bulk, the joined cell has 48.0 µB, and its parts 48.0"], "moments_of_the_structures_atoms_bohr_magnetons": [-0.0, 0.0, 0.0, -0.0, -0.0, -0.0, -0.0, -0.0, -0.0, 0.0, -0.02, -0.0, 0.0, -0.0, -0.0, 0.0, 0.0, 0.0, -0.0, 0.0, -0.0, 0.0, 0.0, -0.0, 0.0, 0.0, -0.0, -0.0, -0.0, -0.0, 0.0, 0.0, 0.0, 0.0, -0.01, -0.01, -0.0, 0.0, 0.0, -0.0, 0.0, -0.0, -0.0, 0.0, -0.0, -0.0, 0.01, -0.0, -0.0, 0.0, 0.0, -0.0, -0.0, -0.0, 0.0, 0.0, -0.0, -0.0, -0.0, -0.01, -0.0, 0.0, -0.0, -0.0, 0.0, -0.0, -0.0, -0.0, -0.0, -0.0, 0.02, -0.0, -0.14, -2.33, 2.18, -2.36, -0.05, -0.04, -0.06, -0.04, -0.1, -0.02, 0.01, 2.43, 2.37, 2.33, 2.36, 2.39, 2.43, -0.06, -0.02, -0.02, -0.05, -0.02, -0.04, -0.05, -0.05, -2.44, -2.39, 2.4, 2.4, -2.45, -2.41, -0.03, -0.03, -0.03, -0.04, -0.04, -0.04, -0.07, -0.07, 2.48, 2.46, 2.46, 2.48, 2.45, 2.46, -0.07, -0.07, -0.03, -0.04, -0.04, -0.03, -0.04, -0.04, -2.41, -2.41, 2.42, 2.42, -2.41, -2.41, -0.03, -0.04, -0.04, -0.03, -0.04, -0.04, -0.07, -0.07, 2.48, 2.45, 2.46, 2.48, 2.45, 2.46, -0.07, -0.07, -0.03, -0.04, -0.04, -0.03, -0.03, -0.03, -2.42, -2.4, 2.42, 2.39, -2.43, -2.4, -0.05, -0.05, -0.04, -0.05, -0.03, -0.03, -0.04, -0.06, 2.44, 2.36, 2.35, 2.41, 2.43, 2.42, 0.01, -0.01, -0.06, -0.13, -0.05, -0.07, -0.08, -2.35, 2.24, -2.27, -0.12], "structure": {"cell_A": [[0.0, 6.142, 0.0], [-10.637, 0.0, 0.0], [0.0, 0.0, 60.48]], "symbols": "Te Mo Te Te Mo Te Te Mo Te Te Mo Te Te Mo Te Te Mo Te Te Mo Te Te Mo Te Te Mo Te Te Mo Te Te Mo Te Te Mo Te Te Mo Te Te Mo Te Te Mo Te Te Mo Te Te Mo Te Te Mo Te Te Mo Te Te Mo Te Te Mo Te Te Mo Te Te Mo Te Te Mo Te O Co Cr Co O O O O O O O Cr Cr Cr Cr Cr Cr O O O O O O O O Co Co Cr Cr Co Co O O O O O O O O Cr Cr Cr Cr Cr Cr O O O O O O O O Co Co Cr Cr Co Co O O O O O O O O Cr Cr Cr Cr Cr Cr O O O O O O O O Co Co Cr Cr Co Co O O O O O O O O Cr Cr Cr Cr Cr Cr O O O O O O O Co Cr Co O", "substrate_atoms": 72, "positions_from_the_learned_potential_A": [[-5.32, 1.02, 6.57], [-7.1, 2.05, 8.36], [-5.32, 1.02, 10.16], [-7.09, 2.05, 13.63], [-5.32, 1.02, 15.43], [-7.09, 2.05, 17.22], [-5.32, 1.02, 20.75], [-7.09, 2.05, 22.55], [-5.32, 1.02, 24.34], [-7.11, 2.05, 27.8], [-5.35, 1.0, 29.58], [-7.08, 2.03, 31.4], [-7.1, 4.09, 6.57], [-8.87, 5.12, 8.36], [-7.1, 4.09, 10.16], [-8.86, 5.12, 13.63], [-7.09, 4.09, 15.43], [-8.86, 5.12, 17.22], [-7.09, 4.09, 20.75], [-8.86, 5.12, 22.55], [-7.09, 4.09, 24.34], [-8.87, 5.11, 27.82], [-7.1, 4.08, 29.63], [-8.87, 5.11, 31.44], [-1.78, 1.02, 6.57], [-3.55, 2.05, 8.36], [-1.78, 1.02, 10.16], [-3.55, 2.05, 13.63], [-1.77, 1.02, 15.43], [-3.55, 2.05, 17.22], [-1.77, 1.02, 20.75], [-3.55, 2.05, 22.55], [-1.77, 1.02, 24.34], [-3.57, 2.05, 27.8], [-1.79, 1.04, 29.58], [-3.58, 2.02, 31.36], [-3.55, 4.09, 6.57], [-5.33, 5.12, 8.36], [-3.55, 4.09, 10.16], [-5.32, 5.12, 13.63], [-3.55, 4.09, 15.43], [-5.32, 5.12, 17.22], [-3.55, 4.09, 20.75], [-5.32, 5.12, 22.55], [-3.55, 4.09, 24.34], [-5.34, 5.1, 27.8], [-3.56, 4.09, 29.6], [-5.32, 5.11, 31.41], [-8.87, 1.02, 6.57], [-0.01, 2.05, 8.36], [-8.87, 1.02, 10.16], [0.0, 2.05, 13.63], [-8.86, 1.02, 15.43], [0.0, 2.05, 17.22], [-8.86, 1.02, 20.75], [0.0, 2.05, 22.55], [-8.86, 1.02, 24.34], [-10.63, 2.06, 27.82], [-8.84, 1.0, 29.6], [-10.62, 2.03, 31.36], [-0.0, 4.09, 6.57], [-1.78, 5.12, 8.36], [-0.01, 4.09, 10.16], [-1.77, 5.12, 13.63], [0.0, 4.09, 15.43], [-1.77, 5.12, 17.22], [0.0, 4.09, 20.75], [-1.77, 5.12, 22.55], [0.0, 4.09, 24.34], [-1.78, 5.11, 27.82], [-0.0, 4.11, 29.62], [-1.79, 5.15, 31.38], [-0.74, 6.13, 53.91], [-10.0, 0.47, 52.69], [-1.86, 5.44, 52.72], [-3.84, 2.29, 51.87], [-2.79, 3.97, 51.82], [-2.92, 0.56, 51.68], [-0.49, 5.31, 51.38], [-8.41, 0.91, 51.66], [-5.71, 2.22, 51.55], [-0.29, 2.1, 51.44], [-5.64, 5.24, 51.53], [-1.23, 0.67, 50.35], [-1.15, 3.7, 50.55], [-9.26, 2.04, 50.39], [-6.32, 3.72, 50.5], [-6.63, 0.63, 50.88], [-3.93, 5.39, 50.52], [-2.22, 5.33, 49.49], [-7.53, 2.43, 49.62], [-10.17, 3.58, 49.39], [-10.22, 0.81, 49.24], [-1.98, 2.27, 49.42], [-4.86, 0.58, 49.41], [-4.79, 3.95, 49.37], [-7.26, 5.34, 49.5], [-9.17, 5.26, 48.85], [-3.92, 2.22, 48.8], [-0.38, 2.3, 48.14], [-5.71, 5.42, 48.22], [-7.48, 2.33, 47.59], [-2.19, 5.36, 47.53], [-1.17, 0.93, 46.95], [-1.21, 3.69, 46.94], [-9.44, 2.28, 46.95], [-6.49, 4.0, 46.95], [-6.52, 0.62, 46.94], [-4.12, 5.35, 46.95], [-9.26, 5.36, 46.87], [-3.94, 2.29, 46.87], [-10.14, 3.83, 45.84], [-10.14, 0.76, 45.84], [-7.48, 5.37, 45.85], [-4.83, 0.76, 45.84], [-4.82, 3.83, 45.84], [-2.17, 2.3, 45.85], [-0.39, 2.31, 44.82], [-5.71, 5.38, 44.82], [-8.48, 0.6, 44.74], [-8.44, 3.98, 44.75], [-0.21, 5.39, 44.74], [-3.16, 3.67, 44.74], [-3.13, 0.91, 44.75], [-5.53, 2.32, 44.74], [-7.48, 2.29, 44.17], [-2.17, 5.36, 44.17], [-9.26, 5.37, 43.52], [-3.94, 2.3, 43.52], [-5.71, 5.38, 42.86], [-0.39, 2.31, 42.86], [-10.04, 4.0, 42.3], [-10.07, 0.62, 42.29], [-7.66, 5.35, 42.29], [-4.72, 0.93, 42.3], [-4.75, 3.69, 42.29], [-2.35, 2.28, 42.29], [-7.48, 2.29, 42.22], [-2.17, 5.36, 42.22], [-8.37, 0.76, 41.19], [-8.37, 3.83, 41.19], [-5.71, 2.3, 41.19], [-3.05, 3.83, 41.19], [-3.05, 0.76, 41.19], [-0.39, 5.37, 41.19], [-9.26, 5.38, 40.16], [-3.94, 2.31, 40.16], [-6.7, 3.67, 40.08], [-6.67, 0.91, 40.09], [-9.08, 2.32, 40.09], [-1.38, 0.6, 40.08], [-1.35, 3.98, 40.09], [-3.76, 5.39, 40.09], [-5.72, 5.37, 39.48], [-0.37, 2.27, 39.53], [-7.48, 2.33, 38.83], [-2.17, 5.35, 38.91], [-4.04, 2.16, 38.2], [-9.27, 5.3, 38.24], [-8.41, 0.89, 37.67], [-8.3, 3.66, 37.61], [-5.94, 2.24, 37.53], [-2.98, 3.86, 37.8], [-3.03, 0.49, 37.63], [-0.58, 5.32, 37.61], [-5.7, 5.48, 37.43], [-0.32, 2.26, 37.54], [-6.61, 3.72, 36.21], [-6.88, 0.66, 36.53], [-3.95, 5.11, 36.69], [-1.42, 0.59, 36.46], [-1.32, 3.72, 36.71], [-9.26, 2.33, 36.54], [-7.57, 2.18, 35.5], [-2.29, 5.14, 35.59], [-4.82, 3.99, 35.42], [-7.47, 5.31, 35.46], [-10.25, 3.61, 35.33], [-10.44, 0.83, 35.2], [-2.05, 2.22, 35.64], [-9.33, 5.34, 35.08], [-0.64, 2.34, 34.34], [-3.24, 3.54, 34.47], [-1.84, 3.13, 33.23]], "relaxed_positions_A": [[-5.32, 1.02, 6.57], [-7.1, 2.05, 8.36], [-5.32, 1.02, 10.16], [-7.09, 2.05, 13.63], [-5.32, 1.02, 15.43], [-7.09, 2.05, 17.22], [-5.32, 1.02, 20.75], [-7.09, 2.05, 22.55], [-5.32, 1.02, 24.34], [-7.11, 2.13, 27.86], [-5.37, 1.1, 29.66], [-7.09, 2.12, 31.5], [-7.1, 4.09, 6.57], [-8.87, 5.12, 8.36], [-7.1, 4.09, 10.16], [-8.86, 5.12, 13.63], [-7.09, 4.09, 15.43], [-8.86, 5.12, 17.22], [-7.09, 4.09, 20.75], [-8.86, 5.12, 22.55], [-7.09, 4.09, 24.34], [-8.87, 5.19, 27.89], [-7.11, 4.16, 29.69], [-8.87, 5.2, 31.5], [-1.78, 1.02, 6.57], [-3.55, 2.05, 8.36], [-1.78, 1.02, 10.16], [-3.55, 2.05, 13.63], [-1.77, 1.02, 15.43], [-3.55, 2.05, 17.22], [-1.77, 1.02, 20.75], [-3.55, 2.05, 22.55], [-1.77, 1.02, 24.34], [-3.58, 2.14, 27.88], [-1.8, 1.12, 29.66], [-3.61, 2.12, 31.43], [-3.55, 4.09, 6.57], [-5.33, 5.12, 8.36], [-3.55, 4.09, 10.16], [-5.32, 5.12, 13.63], [-3.55, 4.09, 15.43], [-5.32, 5.12, 17.22], [-3.55, 4.09, 20.75], [-5.32, 5.12, 22.55], [-3.55, 4.09, 24.34], [-5.34, 5.18, 27.89], [-3.55, 4.19, 29.68], [-5.33, 5.2, 31.48], [-8.87, 1.02, 6.57], [-0.01, 2.05, 8.36], [-8.87, 1.02, 10.16], [0.0, 2.05, 13.63], [-8.86, 1.02, 15.43], [0.0, 2.05, 17.22], [-8.86, 1.02, 20.75], [0.0, 2.05, 22.55], [-8.86, 1.02, 24.34], [-10.63, 2.15, 27.91], [-8.82, 1.09, 29.68], [-10.61, 2.12, 31.41], [-0.0, 4.09, 6.57], [-1.78, 5.12, 8.36], [-0.01, 4.09, 10.16], [-1.77, 5.12, 13.63], [0.0, 4.09, 15.43], [-1.77, 5.12, 17.22], [0.0, 4.09, 20.75], [-1.77, 5.12, 22.55], [0.0, 4.09, 24.34], [-1.79, 5.21, 27.88], [-0.02, 4.22, 29.7], [-1.8, 5.26, 31.47], [-0.73, 6.06, 53.84], [-9.99, 0.4, 52.62], [-1.85, 5.37, 52.65], [-3.83, 2.22, 51.8], [-2.78, 3.9, 51.75], [-2.91, 0.49, 51.61], [-0.48, 5.24, 51.31], [-8.4, 0.84, 51.58], [-5.7, 2.15, 51.47], [-0.28, 2.03, 51.37], [-5.63, 5.17, 51.45], [-1.22, 0.6, 50.28], [-1.14, 3.63, 50.48], [-9.26, 1.97, 50.31], [-6.31, 3.65, 50.43], [-6.62, 0.56, 50.8], [-3.92, 5.32, 50.45], [-2.21, 5.26, 49.42], [-7.52, 2.36, 49.55], [-10.16, 3.51, 49.32], [-10.21, 0.74, 49.17], [-1.97, 2.2, 49.35], [-4.86, 0.51, 49.34], [-4.78, 3.88, 49.3], [-7.25, 5.27, 49.43], [-9.16, 5.19, 48.78], [-3.91, 2.15, 48.73], [-0.38, 2.23, 48.06], [-5.7, 5.35, 48.15], [-7.47, 2.26, 47.51], [-2.18, 5.29, 47.45], [-1.16, 0.86, 46.88], [-1.2, 3.62, 46.87], [-9.43, 2.21, 46.88], [-6.48, 3.93, 46.88], [-6.52, 0.55, 46.87], [-4.11, 5.28, 46.88], [-9.25, 5.29, 46.8], [-3.93, 2.22, 46.8], [-10.14, 3.76, 45.77], [-10.13, 0.69, 45.77], [-7.48, 5.3, 45.77], [-4.82, 0.69, 45.77], [-4.82, 3.76, 45.77], [-2.16, 2.23, 45.77], [-0.38, 2.24, 44.75], [-5.7, 5.31, 44.75], [-8.47, 0.53, 44.67], [-8.44, 3.91, 44.68], [-0.2, 5.32, 44.67], [-3.15, 3.6, 44.67], [-3.12, 0.84, 44.68], [-5.52, 2.24, 44.67], [-7.48, 2.22, 44.1], [-2.16, 5.29, 44.1], [-9.25, 5.3, 43.45], [-3.93, 2.23, 43.45], [-5.7, 5.31, 42.79], [-0.38, 2.24, 42.79], [-10.03, 3.93, 42.22], [-10.06, 0.55, 42.22], [-7.66, 5.28, 42.22], [-4.71, 0.86, 42.22], [-4.74, 3.62, 42.22], [-2.34, 2.21, 42.22], [-7.48, 2.22, 42.15], [-2.16, 5.29, 42.15], [-8.36, 0.69, 41.12], [-8.36, 3.76, 41.12], [-5.7, 2.23, 41.12], [-3.04, 3.76, 41.12], [-3.04, 0.69, 41.12], [-0.38, 5.3, 41.12], [-9.25, 5.31, 40.09], [-3.93, 2.24, 40.09], [-6.69, 3.6, 40.01], [-6.66, 0.84, 40.02], [-9.07, 2.24, 40.02], [-1.38, 0.53, 40.01], [-1.34, 3.91, 40.02], [-3.75, 5.32, 40.02], [-5.71, 5.29, 39.39], [-0.38, 2.21, 39.45], [-7.47, 2.23, 38.79], [-2.16, 5.29, 38.83], [-3.99, 2.14, 38.14], [-9.25, 5.24, 38.14], [-8.32, 0.84, 37.61], [-8.29, 3.56, 37.56], [-5.92, 2.18, 37.52], [-2.96, 3.85, 37.69], [-2.98, 0.49, 37.6], [-0.56, 5.27, 37.61], [-5.73, 5.31, 37.41], [-0.38, 2.15, 37.51], [-6.62, 3.72, 36.35], [-6.81, 0.65, 36.46], [-3.92, 5.1, 36.58], [-1.33, 0.61, 36.49], [-1.28, 3.71, 36.59], [-9.27, 2.19, 36.45], [-7.55, 2.16, 35.51], [-2.22, 5.15, 35.59], [-4.81, 3.87, 35.45], [-7.53, 5.29, 35.49], [-10.29, 3.56, 35.35], [-10.31, 0.82, 35.31], [-1.99, 2.2, 35.53], [-9.36, 5.29, 35.21], [-0.61, 2.34, 34.17], [-3.32, 3.35, 34.44], [-1.88, 3.22, 33.27]], "largest_force_eV_per_A": 0.052}, "notes_on_the_results": {"warnings": ["In the slab of CoCr₂O₄, the elements' potentials have shifted from the bulk's by amounts that differ by 0.30 eV, and their mean places its edges.", "Alone, the slab of CoCr₂O₄ has states deep in its gap, as a face that isn't fully reconstructed does. Its bare levels, the dipole and the work may therefore be far from a real surface's, and so may the line-up where the crystals hardly bond.", "The joined cell has rearranged, moving an atom of Co in CoCr₂O₄ by 2.5 Å, and another search could end elsewhere.", "Alone, the slab of CoCr₂O₄ has rearranged, moving an atom of Co by 2.3 Å, much as in the joined cell. Its bare levels are that slab's, and the work is measured against it."]}, "run_times": ["structure search with the learned potential PET-MAD and D3 (184 atoms): 585 s on 16 vCPUs (AMD EPYC).", "r²SCAN+rVV10 potentials and edges of a bulk crystal in our DFT code, 2 runs (6 to 14 atoms): 4 to 11 s each on 16 vCPUs (AMD EPYC).", "HSE06 band edges of a bulk crystal in our DFT code, 2 runs (6 to 14 atoms): 31 to 33 s each on 16 vCPUs (AMD EPYC, Intel Xeon).", "r²SCAN+rVV10 relaxation of a slab in our DFT code, 4 runs (184 atoms): 2,761 to 4,258 s each on 60 vCPUs (AMD EPYC).", "r²SCAN+rVV10 single point of a slab in our DFT code, 2 runs (184 atoms): 599 to 670 s each on 60 vCPUs (AMD EPYC).", "r²SCAN+rVV10 relaxation of a slab in our DFT code, 3 runs (72 to 112 atoms): 61 to 3,211 s each on 16 vCPUs (AMD EPYC).", "r²SCAN+rVV10 single point of a slab in our DFT code, 3 runs (72 to 112 atoms): 44 to 340 s each on 16 vCPUs (AMD EPYC)."]}